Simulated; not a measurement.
{"formula": "BiSiF7", "space_group": "P2_1", "property": "band gap", "method": {"name": "HSE06, without phonons or spin–orbit coupling, but for the values that name the coupling", "program": "dft", "known_error": "In our tests on 56 compounds of Tl, Pb or Bi, HSE06 without spin–orbit coupling missed the measured gap by 0.5 eV on average, and was usually too wide."}, "notes": ["HSE06's band edges were sought on its k-mesh, at points where the ground state's bands lie at or near their edges, and where its own levels pointed to a narrower gap. So a place that symmetry doesn't fix is usually taken from those bands, and is only rough.", "The change that spin–orbit coupling makes to the gap is from HSE06 made self-consistent with it.", "In our tests on 16 gaps under 4 eV, HSE06 with the coupling was 0.2 eV narrower than measured on average, and it can be 1 eV narrower in an ionic crystal.", "Coordinates of k are in the reciprocal axes of the conventional cell."], "structure": {"cell": {"a": 5.915, "b": 5.185, "c": 7.864, "beta": 100.4}, "sites": [["Bi", "2a", 0.1689, 0, 0.1841], ["Si", "2a", 0.2996, 0.0233, 0.7174], ["F", "2a", 0.0681, 0.8357, 0.7176], ["F", "2a", 0.1031, 0.6301, 0.0387], ["F", "2a", 0.127, 0.2921, 0.7105], ["F", "2a", 0.2535, 0.0156, 0.5013], ["F", "2a", 0.3488, 0.0452, 0.9386], ["F", "2a", 0.4739, 0.7227, 0.2852], ["F", "2a", 0.4752, 0.7674, 0.732]], "relaxed_in": "r²SCAN", "starting_structure": "a guess, made by putting other elements into another crystal's structure, and relaxing or resizing it with learned potentials"}, "values": {"band_gap_eV": 7.1, "gap_type": "indirect", "valence_top_at": "Γ", "conduction_bottom_at": "zone-boundary point k = (0, 0.5, 0.5)", "least_direct_gap_eV": 7.61, "least_direct_gap_at": "near k = (0, 0.44, 0.42)", "band_gap_with_spin_orbit_eV": 5.95, "least_direct_gap_with_spin_orbit_eV": 6.01}, "ground_state": {"method": "r²SCAN", "program": "dft", "energy_above_hull_meV_per_atom": 0, "band_gap_eV": 6.17, "band_gap_with_spin_orbit_eV": 5.03, "magnetic_order": "none"}, "run_times": {"this_property": ["HSE06 single point with band energies, 2 runs (18 atoms): 22 s (18 k-points, bands at 3 k-points) and 39 s (24 k-points, bands at 8 k-points) on 16 vCPUs (AMD EPYC).", "HSE06+SOC single point with band energies (18 atoms, 18 k-points, bands at 3 k-points): 3.2 min on 16 vCPUs (AMD EPYC).", "Together these used 68 vCPU-minutes."]}}